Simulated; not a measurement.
{"material": "P-4m2 HgCdTe₂(100) [zincblende (110)] on Fm-3m RaF₂(110)", "family": "junctions of semiconductors and insulators", "design": {"substrate": "RaF2", "film": "HgCdTe2", "fit": 1}, "method": "One abrupt interface between two stoichiometric slabs in vacuum, at 0 K, with the film strained to the substrate. Indices are on the axes of each space group's standard setting. Each crystal was relaxed beforehand in r²SCAN+rVV10 in VASP. The learned potential PET-MAD ranked its faces and endings, and with D3 chose the arrangement, and but for magnetic metals and some other magnets set the film's thinning and inner displacements and each slab's far face, which DFT holds as they are. r²SCAN+rVV10 in our DFT code (PAW, 480 eV, dipole correction) relaxed up to 6 Å on each side of the interface, and the same atoms of each slab alone, for up to three pairs of endings. The values are those of the pair with the highest work of separation less the cost of its two cuts, which is the potential's less what the bare slabs gain in DFT. Band edges are those of the unstrained bulk crystals in HSE06, plus any spin–orbit shift from r²SCAN in VASP, lined up by the atoms' potentials in each slab's middle, and followed to the interface along any field there.", "check_against_measurements": {"summary": "The valence offsets were compared with published measurements on 103 pairs, whatever face was measured, and the conduction offsets on 40, many of them derived from measured gaps. They were 0.91 and 0.93 eV off (root mean square). Half of the valence offsets were within 0.38 eV, but 19 missed by over 1 eV, and the worst by 3.9 eV. Sorted afterwards, those with a face that is said to be made neutral by a partly filled plane, or with a warning of a field, did no better than predicting no change, and those with a gap of over 6 eV were about 1.2 eV off. The work and the dipole are unchecked. About a fifth of the library was added after this comparison: most of its magnets, ordered alloys and semimetals, every crystal of over 24 atoms, and those with Pr, Nd or a noble gas.", "properties": {"valence offset": {"bar": "missed, with a mean error in a change of 0.92 eV, against a bar of 0.35 and 1.76 for predicting no change", "least_change_taken_as_resolved": "0.95 eV"}, "conduction offset": {"bar": "missed, with a mean error in a change of 0.70 eV, against a bar of 0.35 and 1.42 for predicting no change", "least_change_taken_as_resolved": "0.95 eV"}}}, "warnings": ["Spin–orbit coupling may close or invert HgCdTe₂'s gap, which these edges don't allow for, so they may be out by a few tenths of an eV.", "Under this face, HgCdTe₂'s ordered cell has planes with unlike shares of Hg and Cd, where a random alloy's are alike. So its bare levels and the values belong to this ordering and ending, and needn't be the alloy's.", "HgCdTe₂ is a small ordered cell, which stands for a crystal whose mixed atoms are usually disordered. Its gap and band edges may differ from a random one's by a few tenths of an eV.", "Nothing tests how far the two crystals would react in time, or whether this interface could be grown. Other faces, endings or oxygen contents can give very different values."], "substrate": {"formula": "RaF2", "space_group": "Fm-3m", "lattice_lengths_A": [6.355, 6.355, 6.355], "face": "(110)", "cells_in_the_ending": 1, "outer_planes_before_relaxing": "RaF₂, RaF₂ at 2.2 Å", "on_the_relaxed_bare_face": "each element's outermost atom lies at a depth of 0.0 Å for F and 0.0 Å for Ra", "hse06_gap_eV": 7.8, "r2scan_rvv10_gap_without_spin_orbit_coupling_eV": 6.5, "spin_orbit_coupling_included": true, "bare_ionisation_energy_eV": 7.79, "bare_electron_affinity_eV": -0.01}, "film": {"formula": "HgCdTe2", "space_group": "P-4m2", "lattice_lengths_A": [4.609, 4.609, 6.555], "face": "(100)", "cells_in_the_ending": 1, "outer_planes_before_relaxing": "CdTe, HgTe at 2.3 Å", "on_the_relaxed_bare_face": "each element's outermost atom lies at a depth of 0.0 Å for Te, 0.9 Å for Cd and 2.5 Å for Hg", "note": "The lattice lengths are the unstrained crystal's, and the bare levels the strained film's.", "hse06_gap_eV": 0.43, "r2scan_rvv10_gap_without_spin_orbit_coupling_eV": 0.29, "spin_orbit_coupling_included": true, "bare_ionisation_energy_eV": 5.05, "bare_electron_affinity_eV": 4.62}, "fit": "1 cell of HgCdTe₂(100) on 1 of RaF₂(110), with [010] along [1-10], in 28.6 Å² and 47 atoms; the film is strained by −2.5% and −3.0% in the plane and +2.9% along its normal", "values": {"valence_offset_eV": 4.35, "conduction_offset_eV": -3.02, "work_of_separation_J_per_m2": 0.46, "shortest_distance_across_A": 2.33, "interface_dipole_eV": 1.61, "alignment": "straddling (type I), with the lower conduction edge in HgCdTe₂ and the higher valence edge in HgCdTe₂"}, "standard_errors": {}, "definitions": {"valence_offset_eV": "The film's valence edge less the substrate's.", "conduction_offset_eV": "The film's conduction edge less the substrate's.", "work_of_separation_J_per_m2": "The energy to part the interface into two relaxed slabs, with the film still strained.", "shortest_distance_across_A": "The shortest distance between an atom of the substrate and one of the film.", "interface_dipole_eV": "How far joining raises the film's levels against the substrate's, from where a common vacuum level puts them."}, "search": ["the learned potential PET-MAD, with D3's dispersion, relaxed 32 placings of 2 pairs of endings, and has a work of separation of 0.82 J/m² for this one", "RaF₂ ends, before relaxing and in one cell of its face, in RaF₂, RaF₂ at 2.2 Å", "HgCdTe₂ ends, before relaxing and in one cell of its face, in CdTe, HgTe at 2.3 Å", "HgCdTe₂'s indices are on its ordered cell's axes, and its (100) is the (110) face of its parent zincblende"], "other_endings": ["in the same DFT with HgCdTe₂ ending in HgTe, CdTe at 2.3 Å, which ranks 0.10 J/m² behind: valence offset +3.54 eV, conduction offset −3.83 eV, dipole +0.90 eV and work of separation 0.36 J/m², with a bare ionisation energy of 5.16 eV for HgCdTe₂ and Hg–F nearest across (its joined cell's furthest atom, of Hg, moved 0.71 Å)"], "bonding": "shortest distance across 2.33 Å (Cd–F, the film's atom first); contacts within 1.17 times their covalent radii and 0.7 Å of both atoms' shortest: Cd–F 3.5 per nm² at 2.33 Å, Te–Ra 3.5 per nm² at 3.55 Å", "structure": {"cell_A": [[4.494, 0.0, 0.0], [0.0, 6.355, 0.0], [0.0, 0.0, 56.0]], "symbols": "Ra F F Ra F F Ra F F Ra F F Ra F F Ra F F Ra F F Ra F F Ra F F Hg Te Cd Te Hg Te Cd Te Hg Te Cd Te Hg Te Cd Te Hg Te Cd Te", "substrate_atoms": 27, "positions_from_the_learned_potential_A": [[4.47, 0.01, 7.18], [2.22, 1.49, 7.28], [2.22, 4.89, 7.31], [2.24, 3.18, 9.36], [4.49, 4.8, 9.44], [4.49, 1.55, 9.43], [0.0, 0.0, 11.75], [2.25, 1.59, 11.75], [2.25, 4.77, 11.75], [2.25, 3.18, 13.99], [0.0, 4.77, 13.99], [0.0, 1.59, 13.99], [0.0, 0.0, 16.24], [2.25, 1.59, 16.24], [2.25, 4.77, 16.24], [2.25, 3.18, 18.49], [0.0, 4.77, 18.49], [0.0, 1.59, 18.49], [0.0, 0.01, 20.85], [2.25, 1.67, 20.74], [2.26, 4.73, 20.7], [2.26, 3.27, 23.13], [0.01, 4.66, 23.03], [0.01, 1.78, 22.85], [0.01, 0.2, 25.09], [2.26, 1.64, 25.45], [2.26, 6.12, 23.44], [0.03, 5.4, 47.96], [2.28, 0.41, 48.82], [2.27, 1.64, 46.28], [0.03, 3.33, 46.15], [0.03, 4.91, 43.83], [2.28, 0.25, 43.82], [2.28, 1.74, 41.45], [0.03, 3.39, 41.45], [0.03, 4.91, 39.08], [2.28, 0.25, 39.08], [2.28, 1.74, 36.71], [0.03, 3.39, 36.71], [0.03, 4.91, 34.34], [2.28, 0.25, 34.33], [2.28, 1.74, 31.96], [0.03, 3.39, 31.97], [0.05, 4.95, 29.71], [2.29, 0.3, 29.52], [2.27, 2.3, 27.7], [0.02, 3.74, 27.06]], "relaxed_positions_A": [[4.47, 0.01, 7.18], [2.22, 1.49, 7.28], [2.22, 4.89, 7.31], [2.24, 3.18, 9.36], [4.49, 4.8, 9.44], [4.49, 1.55, 9.43], [0.0, 0.0, 11.75], [2.25, 1.59, 11.75], [2.25, 4.77, 11.75], [2.25, 3.18, 13.99], [0.0, 4.77, 13.99], [0.0, 1.59, 13.99], [0.0, 0.0, 16.24], [2.25, 1.59, 16.24], [2.25, 4.77, 16.24], [2.25, 3.18, 18.49], [0.0, 4.77, 18.49], [0.0, 1.59, 18.49], [0.0, 0.01, 20.72], [2.25, 1.61, 20.75], [2.25, 4.76, 20.75], [2.25, 3.23, 23.02], [0.0, 4.8, 22.92], [0.0, 1.64, 22.96], [0.01, 0.1, 25.09], [2.25, 1.63, 25.51], [2.25, 5.15, 24.82], [0.02, 5.59, 48.21], [2.26, 0.61, 49.06], [2.26, 1.84, 46.53], [0.01, 3.53, 46.4], [0.02, 5.11, 44.08], [2.27, 0.44, 44.07], [2.26, 1.94, 41.7], [0.02, 3.59, 41.7], [0.02, 5.11, 39.33], [2.27, 0.44, 39.33], [2.26, 1.94, 36.96], [0.02, 3.59, 36.96], [0.02, 5.11, 34.59], [2.27, 0.44, 34.58], [2.26, 1.94, 32.21], [0.02, 3.59, 32.22], [0.01, 5.04, 29.83], [2.26, 0.41, 29.85], [2.26, 2.24, 27.76], [0.01, 3.73, 27.38]], "largest_force_eV_per_A": 0.07}, "run_times": ["structure search with the learned potential PET-MAD and D3 (47 atoms): 130 s on 16 vCPUs (AMD EPYC).", "r²SCAN+rVV10 potentials and edges of a bulk crystal in our DFT code (3 atoms): 5 s on 16 vCPUs (AMD EPYC).", "HSE06 band edges of a bulk crystal in our DFT code (3 atoms): 33 s on 16 vCPUs (AMD EPYC).", "r²SCAN+rVV10 potentials and edges of a bulk crystal in our DFT code (4 atoms): 4 s on 16 vCPUs (AMD EPYC).", "HSE06 band edges of a bulk crystal in our DFT code (4 atoms): 8 s on 16 vCPUs (AMD EPYC).", "r²SCAN+rVV10 relaxation of a slab in our DFT code, 3 runs (27 to 47 atoms): 97 to 1,574 s each on 16 vCPUs (AMD EPYC, Intel Xeon).", "r²SCAN+rVV10 single point of a slab in our DFT code, 3 runs (27 to 47 atoms): 34 to 253 s each on 16 vCPUs (AMD EPYC, Intel Xeon).", "r²SCAN+rVV10 relaxation of a slab in our DFT code, 2 runs (20 atoms): 34 to 98 s each on 16 vCPUs (AMD EPYC, Intel Xeon).", "r²SCAN+rVV10 single point of a slab in our DFT code, 2 runs (20 atoms): 22 to 32 s each on 16 vCPUs (AMD EPYC, Intel Xeon)."]}